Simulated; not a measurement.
{"series": "Core-level shifts of the host's atoms around a guest on a site of In next to a vacancy of O in bixbyite In₂O₃", "what_changes": "the guest and the charge, and with them at times the shape or the kind of site", "about": "These values are gathered from the members' own records, and the series may have further members that aren't given here. A pair of members is compared in the methods that have both. The methods disagree on it if two put it in opposite orders, each by more than any stated margin, and it's otherwise too close to tell if one is within that margin. Signs are counted likewise. A percentage is null where the mean size is within the margin. Agreement between methods doesn't show that they're right.", "quantities": [{"quantity": "the O 1s shift of any O that is bonded to H, or else of the defect's own O, or else of the one whose bonds it changes most, or if our count of bonds finds none, of the one within 5.5 Å that has the largest initial-state shift, against its own site in the perfect crystal (or, if it's on none, the mean of the sites), in eV", "methods_and_checks": ["Each is a ΔSCF shift in VASP, with a whole core hole, on r²SCAN's structure in a cell of 160 sites, and is positive for a higher binding energy. A small v is a vacancy. This method missed its lab check: r²SCAN's shifts of hosts' atoms were a mean 56% off those measured for the same bonds at surfaces, at interfaces and in films, mostly too large at charged defects and too small at neutral ones, and its shifts of guests were 89% off. That of Si–H in silicon had the wrong sign, and no metal's line was checked."], "members": [{"member": "Ga_In–v_O(+2)", "note": "The O is on or near a site of its own, 2.0 Å from the nearest part of the defect, and has 1 Ga at 1.96 Å and 3 In at 2.14 to 2.41 Å. The site of In that holds Ga is of kind 2 of 2, which has 6 O at 2.13 to 2.23 Å in the perfect crystal.", "r²SCAN": 1.06, "HSE06": 1.09, "PBEsol": 1.0}, {"member": "Mg_In–v_O(+1)", "note": "The O is on or near a site of its own, 2.1 Å from the nearest part of the defect, and has 1 Mg at 2.10 Å and 3 In at 2.11 to 2.27 Å. The site of In that holds Mg is of kind 2 of 2, which has 6 O at 2.13 to 2.23 Å in the perfect crystal.", "r²SCAN": 0.38, "HSE06": 0.38, "PBEsol": 0.34}, {"member": "Si_In–v_O(+3)", "note": "The O is on or near a site of its own, 1.7 Å from the nearest part of the defect, and has 1 Si at 1.66 Å and 3 In at 2.38 to 2.43 Å. The site of In that holds Si is of kind 2 of 2, which has 6 O at 2.13 to 2.23 Å in the perfect crystal.", "r²SCAN": 1.72, "HSE06": 1.71, "PBEsol": 1.58}, {"member": "Zn_In–v_O(+1)", "note": "The O is on or near a site of its own, 2.1 Å from the nearest part of the defect, and has 1 Zn at 2.08 Å and 3 In at 2.12 to 2.28 Å. The site of In that holds Zn is of kind 2 of 2, which has 6 O at 2.13 to 2.23 Å in the perfect crystal.", "r²SCAN": 0.44, "HSE06": 0.45, "PBEsol": 0.43}], "agreement": {"margin": 0.1, "all methods": {"on_each_member's_sign": {"agree": 4, "disagree": 0}, "on_each_pair's_order": {"agree": 5, "disagree": 0, "too_close_to_tell": 1}}, "HSE06 against r²SCAN": {"on_each_member's_sign": {"agree": 4, "disagree": 0}, "on_each_pair's_order": {"agree": 5, "disagree": 0, "too_close_to_tell": 1}, "mean_difference": 0.0075, "mean_absolute_difference_as_percent_of_the_mean_size": 1.4, "mean_absolute_difference_in_changes_between_members_as_percent_of_their_mean_size": 2.8}, "PBEsol against r²SCAN": {"on_each_member's_sign": {"agree": 4, "disagree": 0}, "on_each_pair's_order": {"agree": 5, "disagree": 0, "too_close_to_tell": 1}, "mean_difference": -0.0625, "mean_absolute_difference_as_percent_of_the_mean_size": 6.9, "mean_absolute_difference_in_changes_between_members_as_percent_of_their_mean_size": 8.8}}}, {"quantity": "the In 3d shift of the defect's own In, or else of the one whose bonds it changes most, or if our count of bonds finds none, of the one within 5.5 Å that has the largest initial-state shift, against its own site in the perfect crystal (or, if it's on none, the mean of the sites), in eV", "methods_and_checks": ["Each is a ΔSCF shift in VASP, with a whole core hole, on r²SCAN's structure in a cell of 160 sites, and is positive for a higher binding energy. A small v is a vacancy. This method missed its lab check: r²SCAN's shifts of hosts' atoms were a mean 56% off those measured for the same bonds at surfaces, at interfaces and in films, mostly too large at charged defects and too small at neutral ones, and its shifts of guests were 89% off. That of Si–H in silicon had the wrong sign, and no metal's line was checked."], "members": [{"member": "Ga_In–v_O(+2)", "note": "The In is on or near a site of its own, 2.4 Å from the nearest part of the defect, and has 5 O at 2.10 to 2.16 Å. The site of In that holds Ga is of kind 2 of 2, which has 6 O at 2.13 to 2.23 Å in the perfect crystal.", "r²SCAN": 1.11, "HSE06": 1.17, "PBEsol": 1.07}, {"member": "Mg_In–v_O(+1)", "note": "The In is on or near a site of its own, 2.4 Å from the nearest part of the defect, and has 5 O at 2.09 to 2.15 Å. The site of In that holds Mg is of kind 2 of 2, which has 6 O at 2.13 to 2.23 Å in the perfect crystal.", "r²SCAN": 0.82, "HSE06": 0.88, "PBEsol": 0.79}, {"member": "Si_In–v_O(+3)", "note": "The In is on or near a site of its own, 2.3 Å from the nearest part of the defect, and has 5 O at 2.10 to 2.25 Å. The site of In that holds Si is of kind 2 of 2, which has 6 O at 2.13 to 2.23 Å in the perfect crystal.", "r²SCAN": 1.56, "HSE06": 1.63, "PBEsol": 1.49}, {"member": "Zn_In–v_O(+1)", "note": "The In is on or near a site of its own, 2.4 Å from the nearest part of the defect, and has 5 O at 2.09 to 2.15 Å. The site of In that holds Zn is of kind 2 of 2, which has 6 O at 2.13 to 2.23 Å in the perfect crystal.", "r²SCAN": 0.82, "HSE06": 0.88, "PBEsol": 0.78}], "agreement": {"margin": 0.1, "all methods": {"on_each_member's_sign": {"agree": 4, "disagree": 0}, "on_each_pair's_order": {"agree": 5, "disagree": 0, "too_close_to_tell": 1}}, "HSE06 against r²SCAN": {"on_each_member's_sign": {"agree": 4, "disagree": 0}, "on_each_pair's_order": {"agree": 5, "disagree": 0, "too_close_to_tell": 1}, "mean_difference": 0.0625, "mean_absolute_difference_as_percent_of_the_mean_size": 5.8, "mean_absolute_difference_in_changes_between_members_as_percent_of_their_mean_size": 1.2}, "PBEsol against r²SCAN": {"on_each_member's_sign": {"agree": 4, "disagree": 0}, "on_each_pair's_order": {"agree": 5, "disagree": 0, "too_close_to_tell": 1}, "mean_difference": -0.045, "mean_absolute_difference_as_percent_of_the_mean_size": 4.2, "mean_absolute_difference_in_changes_between_members_as_percent_of_their_mean_size": 4.8}}}]}